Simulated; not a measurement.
{"material": "P4₂/mcm AgTaF₆(001) on Fm-3m Xe(100)", "family": "junctions of semiconductors and insulators", "design": {"substrate": "Xe", "film": "AgTaF6", "fit": 1}, "method": "One abrupt interface between two stoichiometric slabs in vacuum, at 0 K, with the film strained to the substrate. Indices are on the axes of each space group's standard setting. Each crystal was relaxed beforehand in r²SCAN+rVV10 in VASP. The learned potential PET-MAD ranked its faces and endings, and with D3 chose the arrangement, and but for magnetic metals and some other magnets set the film's thinning and inner displacements and each slab's far face, which DFT holds as they are. r²SCAN+rVV10 in our DFT code (PAW, 480 eV, dipole correction) relaxed up to 6 Å on each side of the interface, and the same atoms of each slab alone, for up to three pairs of endings. The values are those of the pair with the highest work of separation less the cost of its two cuts, which is the potential's less what the bare slabs gain in DFT. Band edges are those of the unstrained bulk crystals in HSE06, plus any spin–orbit shift from r²SCAN in VASP, lined up by the atoms' potentials in each slab's middle, and followed to the interface along any field there.", "check_against_measurements": {"summary": "The valence offsets were compared with published measurements on 103 pairs, whatever face was measured, and the conduction offsets on 40, many of them derived from measured gaps. They were 0.91 and 0.93 eV off (root mean square). Half of the valence offsets were within 0.38 eV, but 19 missed by over 1 eV, and the worst by 3.9 eV. Sorted afterwards, those with a face that is said to be made neutral by a partly filled plane, or with a warning of a field, did no better than predicting no change, and those with a gap of over 6 eV were about 1.2 eV off. The work and the dipole are unchecked. About a fifth of the library was added after this comparison: most of its magnets, ordered alloys and semimetals, every crystal of over 24 atoms, and those with Pr, Nd or a noble gas.", "properties": {"valence offset": {"bar": "missed, with a mean error in a change of 0.92 eV, against a bar of 0.35 and 1.76 for predicting no change", "least_change_taken_as_resolved": "0.95 eV"}, "conduction offset": {"bar": "missed, with a mean error in a change of 0.70 eV, against a bar of 0.35 and 1.42 for predicting no change", "least_change_taken_as_resolved": "0.95 eV"}}}, "known_limit": "Our DFT code often warns that a k-mesh, which is shifted off Γ, lacks the crystal's symmetry. For 107 bulk crystals with that warning, the HSE06 gaps were within 0.1 eV of VASP's. Its effect on the slabs is untested.", "warnings": ["Nothing tests how far the two crystals would react in time, or whether this interface could be grown. Other faces, endings or oxygen contents can give very different values."], "caution": "Some of these results are doubtful; see the notes after them.", "substrate": {"formula": "Xe", "space_group": "Fm-3m", "lattice_lengths_A": [6.121, 6.121, 6.121], "face": "(100)", "cells_in_the_ending": 1, "outer_planes_before_relaxing": "Xe, Xe at 3.1 Å", "hse06_gap_eV": 6.97, "r2scan_rvv10_gap_without_spin_orbit_coupling_eV": 6.83, "spin_orbit_coupling_included": true, "bare_ionisation_energy_eV": 7.96, "bare_electron_affinity_eV": 0.99}, "film": {"formula": "AgTaF6", "space_group": "P4_2/mcm", "lattice_lengths_A": [4.951, 4.951, 9.277], "face": "(001)", "cells_in_the_ending": 2, "outer_planes_before_relaxing": "Ag, F₄ at 1.0 Å, Ta₂F₄ at 2.3 Å", "on_the_relaxed_bare_face": "each element's outermost atom lies at a depth of 0.0 Å for F, 0.2 Å for Ag and 1.5 Å for Ta", "note": "The lattice lengths are the unstrained crystal's, and the bare levels the strained film's.", "hse06_gap_eV": 5.2, "r2scan_rvv10_gap_without_spin_orbit_coupling_eV": 3.81, "spin_orbit_coupling_included": true, "bare_ionisation_energy_eV": 8.15, "bare_electron_affinity_eV": 2.95}, "fit": "4 cells of AgTaF₆(001) on 5 of Xe(100), with [010] along [01-3], in 93.7 Å² and 158 atoms; the film is strained by −2.3% and −2.3% in the plane and +2.6% along its normal", "values": {"valence_offset_eV": 0.89, "conduction_offset_eV": -0.89, "work_of_separation_J_per_m2": 0.23, "shortest_distance_across_A": 2.9, "interface_dipole_eV": 1.08, "alignment": "straddling (type I), with the lower conduction edge in AgTaF₆ and the higher valence edge in AgTaF₆"}, "standard_errors": {}, "definitions": {"valence_offset_eV": "The film's valence edge less the substrate's.", "conduction_offset_eV": "The film's conduction edge less the substrate's.", "work_of_separation_J_per_m2": "The energy to part the interface into two relaxed slabs, with the film still strained.", "shortest_distance_across_A": "The shortest distance between an atom of the substrate and one of the film.", "interface_dipole_eV": "How far joining raises the film's levels against the substrate's, from where a common vacuum level puts them."}, "search": ["the learned potential PET-MAD, with D3's dispersion, relaxed 32 placings, and has a work of separation of 0.14 J/m² for this one", "AgTaF₆(001) is made neutral by a partly filled outer plane, and ends, before relaxing and in 2 cells of its face, in Ag, F₄ at 1.0 Å, Ta₂F₄ at 2.3 Å"], "other_endings": [], "bonding": "shortest distance across 2.90 Å (Ag–Xe, the film's atom first); contacts within 1.17 times their covalent radii and 0.7 Å of both atoms' shortest: Ag–Xe 2.1 per nm² at 2.90–2.92 Å", "structure": {"cell_A": [[4.328, 8.656, 0.0], [-8.656, 4.328, 0.0], [0.0, 0.0, 50.4]], "symbols": "Xe Xe Xe Xe Xe Xe Xe Xe Xe Xe Xe Xe Xe Xe Xe Xe Xe Xe Xe Xe Xe Xe Xe Xe Xe Xe Xe Xe Xe Xe Ag F F F F Ta F F Ta F F F F F F Ag Ag F F F F Ta F F Ta F F F F F F Ag Ag F F F F Ta F F Ta F F F F F F Ag Ag F F F F Ta F F Ta F F F F F F Ag Ag F F F F Ta F F Ta F F F F F F Ag Ag F F F F Ta F F Ta F F F F F F Ag Ag F F F F Ta F F Ta F F F F F F Ag Ag F F F F Ta F F Ta F F F F F F Ag", "substrate_atoms": 30, "positions_from_the_learned_potential_A": [[-2.19, 6.5, 7.26], [-4.34, 4.32, 10.42], [-2.16, 6.49, 13.53], [-4.33, 4.33, 16.6], [-2.12, 6.52, 19.77], [-4.14, 4.38, 22.85], [-2.19, 10.83, 7.26], [-4.34, 8.65, 10.42], [-2.16, 10.82, 13.53], [-4.33, 8.66, 16.6], [-2.1, 10.78, 19.7], [-4.44, 8.52, 23.13], [-6.52, 6.5, 7.26], [4.32, 8.65, 10.42], [-6.49, 6.49, 13.53], [0.0, 0.0, 16.6], [-6.43, 6.5, 19.75], [-4.08, 12.83, 22.77], [2.14, 6.5, 7.26], [-0.01, 4.32, 10.42], [2.16, 6.49, 13.53], [0.0, 4.33, 16.6], [2.16, 6.46, 19.82], [0.01, 4.35, 23.18], [-2.19, 2.17, 7.26], [-0.01, 8.65, 10.42], [-2.16, 2.16, 13.53], [0.0, 8.66, 16.6], [-2.08, 2.15, 19.8], [-0.04, 8.76, 23.02], [-3.71, 11.34, 43.14], [-1.55, 8.63, 43.03], [-3.86, 7.41, 42.93], [-3.57, 4.42, 42.92], [-5.87, 3.2, 43.02], [-2.67, 7.93, 41.59], [-3.5, 9.68, 41.47], [-1.74, 6.3, 41.49], [-4.75, 3.91, 41.58], [-5.68, 5.54, 41.48], [-3.92, 2.16, 41.45], [-3.78, 7.35, 40.18], [-1.41, 8.7, 40.35], [-6.01, 3.15, 40.34], [-3.63, 4.49, 40.17], [-3.72, 11.33, 39.21], [-5.87, 7.01, 39.16], [-3.17, 9.31, 38.14], [-2.08, 6.87, 38.14], [-5.34, 4.98, 38.14], [-4.24, 2.54, 38.14], [-2.62, 8.09, 36.78], [-0.87, 8.84, 36.78], [-4.38, 7.34, 36.78], [-4.79, 3.76, 36.78], [-3.03, 4.51, 36.78], [-2.21, 11.66, 36.78], [-2.08, 6.87, 35.43], [-3.17, 9.31, 35.43], [-4.24, 2.54, 35.43], [-5.33, 4.98, 35.43], [-3.7, 11.34, 34.4], [-5.87, 7.01, 34.4], [-1.4, 8.64, 33.38], [-3.84, 7.54, 33.38], [-3.57, 4.31, 33.38], [-6.01, 3.21, 33.38], [-2.62, 8.09, 32.02], [-3.37, 9.85, 32.02], [-1.87, 6.33, 32.02], [-4.79, 3.76, 32.02], [-5.54, 5.52, 32.02], [0.29, 10.66, 32.02], [-3.83, 7.46, 30.69], [-1.42, 8.6, 30.63], [-5.97, 3.18, 30.63], [-3.56, 4.29, 30.67], [-3.91, 11.87, 29.66], [-5.93, 7.39, 29.66], [-3.53, 9.51, 28.86], [-2.38, 7.04, 28.36], [-5.51, 5.33, 28.51], [-4.03, 3.13, 28.25], [-2.86, 8.59, 27.34], [-1.13, 9.29, 27.63], [-4.61, 7.76, 27.25], [-5.23, 4.04, 27.11], [-3.8, 5.16, 26.46], [-2.42, 11.77, 27.75], [-2.3, 7.57, 25.79], [-3.44, 9.87, 26.1], [-4.96, 2.8, 25.73], [-6.33, 5.1, 25.92], [-5.98, 7.35, 25.38], [0.62, 9.17, 43.14], [2.78, 6.47, 43.03], [0.47, 5.25, 42.93], [0.76, 2.25, 42.92], [-1.54, 1.04, 43.02], [1.66, 5.77, 41.59], [0.83, 7.51, 41.47], [-6.07, 8.47, 41.49], [-0.42, 1.74, 41.58], [-1.35, 3.37, 41.48], [-8.25, 4.32, 41.45], [0.54, 5.19, 40.18], [2.92, 6.53, 40.35], [-1.68, 0.98, 40.34], [0.69, 2.33, 40.17], [0.61, 9.17, 39.21], [-1.54, 4.84, 39.16], [1.15, 7.14, 38.14], [2.25, 4.7, 38.14], [-1.01, 2.82, 38.14], [0.09, 0.38, 38.14], [1.71, 5.92, 36.78], [-5.19, 11.0, 36.78], [-0.05, 5.17, 36.78], [-0.46, 1.6, 36.78], [-7.36, 6.67, 36.78], [2.11, 9.5, 36.78], [2.25, 4.7, 35.43], [1.16, 7.14, 35.43], [0.09, 0.38, 35.43], [-1.01, 2.82, 35.43], [0.62, 9.17, 34.4], [-1.54, 4.84, 34.4], [2.92, 6.48, 33.38], [0.49, 5.38, 33.38], [0.76, 2.15, 33.38], [-1.68, 1.05, 33.38], [1.71, 5.93, 32.02], [0.95, 7.68, 32.02], [-6.2, 8.5, 32.02], [-0.46, 1.6, 32.02], [-1.21, 3.35, 32.02], [-4.04, 12.83, 32.02], [0.48, 5.3, 30.7], [2.9, 6.43, 30.63], [-1.64, 1.01, 30.64], [0.77, 2.11, 30.67], [0.43, 9.7, 29.66], [-1.61, 5.25, 29.65], [0.76, 7.32, 28.82], [1.92, 4.86, 28.41], [-1.14, 3.15, 28.6], [0.26, 0.91, 28.27], [1.46, 6.37, 27.33], [3.17, 7.1, 27.63], [-0.29, 5.53, 27.21], [-0.9, 1.91, 27.15], [0.63, 2.93, 26.56], [1.9, 9.63, 27.74], [2.08, 5.32, 25.82], [0.86, 7.62, 26.06], [-0.69, 0.73, 25.72], [-1.94, 3.08, 26.02], [-1.73, 5.36, 25.35]], "relaxed_positions_A": [[-2.19, 6.5, 7.26], [-4.34, 4.32, 10.42], [-2.16, 6.49, 13.53], [-4.33, 4.33, 16.6], [-2.13, 6.53, 19.79], [-4.06, 4.45, 22.98], [-2.19, 10.83, 7.26], [-4.34, 8.65, 10.42], [-2.16, 10.82, 13.53], [-4.33, 8.66, 16.6], [-2.06, 10.79, 19.71], [-4.43, 8.54, 23.12], [-6.52, 6.5, 7.26], [4.32, 8.65, 10.42], [-6.49, 6.49, 13.53], [0.0, 0.0, 16.6], [-6.44, 6.5, 19.76], [-4.01, 12.81, 22.79], [2.14, 6.5, 7.26], [-0.01, 4.32, 10.42], [2.16, 6.49, 13.53], [0.0, 4.33, 16.6], [2.18, 6.47, 19.83], [0.07, 4.28, 23.19], [-2.19, 2.17, 7.26], [-0.01, 8.65, 10.42], [-2.16, 2.16, 13.53], [0.0, 8.66, 16.6], [-2.08, 2.17, 19.84], [-0.06, 8.74, 23.06], [-3.75, 11.35, 43.11], [-1.59, 8.65, 43.0], [-3.9, 7.43, 42.9], [-3.61, 4.43, 42.89], [-5.91, 3.22, 42.99], [-2.71, 7.94, 41.56], [-3.54, 9.69, 41.44], [-1.78, 6.32, 41.46], [-4.79, 3.92, 41.55], [-5.72, 5.55, 41.45], [-3.96, 2.17, 41.42], [-3.82, 7.36, 40.15], [-1.45, 8.71, 40.32], [-6.05, 3.16, 40.31], [-3.67, 4.5, 40.14], [-3.76, 11.34, 39.18], [-5.91, 7.02, 39.12], [-3.21, 9.32, 38.11], [-2.11, 6.88, 38.11], [-5.38, 4.99, 38.11], [-4.28, 2.55, 38.11], [-2.66, 8.1, 36.75], [-0.9, 8.85, 36.75], [-4.42, 7.35, 36.75], [-4.82, 3.77, 36.75], [-3.07, 4.52, 36.75], [-2.25, 11.68, 36.75], [-2.11, 6.88, 35.4], [-3.21, 9.32, 35.39], [-4.28, 2.55, 35.4], [-5.37, 4.99, 35.39], [-3.74, 11.35, 34.37], [-5.91, 7.02, 34.37], [-1.44, 8.65, 33.35], [-3.88, 7.55, 33.35], [-3.61, 4.32, 33.35], [-6.04, 3.22, 33.35], [-2.66, 8.1, 31.99], [-3.41, 9.86, 31.99], [-1.91, 6.35, 31.99], [-4.83, 3.77, 31.99], [-5.58, 5.53, 31.99], [0.25, 10.67, 31.99], [-3.88, 7.48, 30.67], [-1.45, 8.61, 30.61], [-6.0, 3.19, 30.6], [-3.58, 4.3, 30.66], [-3.92, 11.86, 29.64], [-5.98, 7.36, 29.61], [-3.56, 9.5, 28.83], [-2.42, 7.03, 28.35], [-5.48, 5.32, 28.5], [-4.01, 3.12, 28.23], [-2.88, 8.58, 27.32], [-1.15, 9.28, 27.61], [-4.64, 7.76, 27.2], [-5.2, 4.04, 27.09], [-3.76, 5.15, 26.45], [-2.39, 11.77, 27.73], [-2.31, 7.55, 25.77], [-3.43, 9.87, 26.08], [-4.96, 2.8, 25.71], [-6.29, 5.12, 25.91], [-5.98, 7.37, 25.27], [0.58, 9.19, 43.11], [2.74, 6.48, 43.0], [0.43, 5.26, 42.9], [0.72, 2.26, 42.89], [-1.58, 1.05, 42.99], [1.62, 5.78, 41.56], [0.79, 7.52, 41.44], [-6.11, 8.48, 41.46], [-0.46, 1.75, 41.55], [-1.39, 3.38, 41.45], [-8.29, 4.34, 41.42], [0.51, 5.2, 40.15], [2.88, 6.54, 40.32], [-1.72, 0.99, 40.31], [0.66, 2.34, 40.14], [0.57, 9.18, 39.18], [-1.58, 4.85, 39.12], [1.12, 7.16, 38.11], [2.21, 4.72, 38.11], [-1.05, 2.83, 38.11], [0.05, 0.39, 38.11], [1.67, 5.94, 36.75], [-5.23, 11.01, 36.75], [-0.09, 5.18, 36.75], [-0.5, 1.61, 36.75], [-7.4, 6.68, 36.75], [2.08, 9.51, 36.75], [2.21, 4.72, 35.4], [1.12, 7.16, 35.39], [0.05, 0.39, 35.4], [-1.04, 2.83, 35.39], [0.59, 9.18, 34.37], [-1.58, 4.86, 34.37], [2.89, 6.49, 33.35], [0.45, 5.39, 33.35], [0.72, 2.16, 33.35], [-1.72, 1.06, 33.35], [1.67, 5.94, 31.99], [0.92, 7.69, 31.99], [-6.24, 8.51, 31.99], [-0.5, 1.61, 31.99], [-1.25, 3.37, 31.99], [-4.08, 12.84, 31.99], [0.44, 5.31, 30.68], [2.87, 6.44, 30.6], [-1.67, 1.02, 30.61], [0.75, 2.13, 30.66], [0.42, 9.68, 29.64], [-1.65, 5.22, 29.6], [0.73, 7.31, 28.8], [1.87, 4.85, 28.39], [-1.1, 3.15, 28.58], [0.3, 0.91, 28.24], [1.44, 6.37, 27.31], [3.15, 7.1, 27.63], [-0.32, 5.54, 27.15], [-0.87, 1.91, 27.13], [0.64, 2.93, 26.5], [1.94, 9.62, 27.75], [2.07, 5.35, 25.81], [0.88, 7.66, 26.07], [-0.69, 0.7, 25.71], [-1.94, 3.05, 26.01], [-1.72, 5.34, 25.23]], "largest_force_eV_per_A": 0.029}, "notes_on_the_results": {"warnings": ["AgTaF₆'s bare levels, and so the dipole, are those of its partly filled plane, and may be far from a real surface's. So may the line-up, where the crystals hardly bond.", "The joined cell has rearranged, moving an atom of F in AgTaF₆ by 1.2 Å, and another search could end elsewhere.", "In the joined cell, through much of the slab of AgTaF₆, some distances between neighbours have changed by about 0.3 Å beyond any strain, so it may no longer have the structure that is named."]}, "run_times": ["structure search with the learned potential PET-MAD and D3 (158 atoms): 414 s on 16 vCPUs (Intel Xeon).", "r²SCAN+rVV10 potentials and edges of a bulk crystal in our DFT code, 2 runs (1 to 16 atoms): 4 to 7 s each on 16 vCPUs (AMD EPYC).", "HSE06 band edges of a bulk crystal in our DFT code, 2 runs (1 to 16 atoms): 6 to 9 s each on 16 vCPUs (AMD EPYC).", "r²SCAN+rVV10 relaxation of a slab in our DFT code, 3 runs (30 to 158 atoms): 24 to 392 s each on 16 vCPUs (Intel Xeon).", "r²SCAN+rVV10 single point of a slab in our DFT code, 3 runs (30 to 158 atoms): 14 to 116 s each on 16 vCPUs (Intel Xeon)."]}